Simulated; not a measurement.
{"formula": "K6AlP3", "space_group": "P2_1/m", "property": "orbital make-up of the electronic states", "method": {"name": "r²SCAN+rVV10, with Löwdin's projections of the states", "program": "our DFT code", "known_error": "In our tests on 61 crystals, our DFT code and VASP agreed within 0.05 eV on a centre and 1 point on a share nine times in ten, but another choice of orbitals often changes a share by 10 to 60% of itself, and typically moves a centre by 0.1 eV, or by 0.3 for an early metal's d and 0.7 for a metal's p."}, "notes": ["Our DFT code projects the states on free atoms' orbitals, made orthogonal by Löwdin's method, and our own script averages over energy, so counts and shares are approximate.", "A shell's centre is the mean energy of the middle 80% of its filled states, over all its element's atoms, and its marks are the means around their 10% and 90% points. Its count includes its share of the bonds, so a formally empty shell has one too.", "Energies are from the valence-band top, and states are counted down to −17 eV. A shell may have gaps between its marks, so its centre is a mean and needn't be a level. Weight in a distant band can pull a mark far out, and the centre too.", "The shares of the highest filled and the lowest empty state are means over any states that are degenerate with them. Those within 0.3 eV can differ, since a flatter band nearby can outweigh that state."], "caution": "Some of these results are doubtful; see the notes after them.", "values": {"filled_shells": {"K 3p": {"electrons_per_atom": 6.0, "centre_eV": -14.94, "lower_mark_eV": -15.3, "upper_mark_eV": -14.6}, "Al 3p": {"electrons_per_atom": 2.0, "centre_eV": null, "lower_mark_eV": null, "upper_mark_eV": -1.6}, "P 3p": {"electrons_per_atom": 4.6, "centre_eV": -1.19, "lower_mark_eV": -2.9, "upper_mark_eV": -0.4}}, "shares_within_0.3_eV_of_the_valence_band_top_percent": {"P 3p": 91, "the rest": 9}, "shares_within_0.3_eV_of_the_conduction_band_bottom_percent": {"P 3p": 9, "Al 3p": 1, "the rest": 90}, "shares_of_the_highest_filled_state_percent": {"P 3p": 89, "the rest": 11}, "shares_of_the_lowest_empty_state_percent": {"P 3p": 3, "the rest": 97}}, "structure": {"cell": {"a": 9.462, "b": 5.591, "c": 10.968, "beta": 100.67}, "sites": [["K", "2e", 0.0351, 0.25, 0.0716], ["K", "2e", 0.0555, 0.25, 0.4621], ["K", "2e", 0.3655, 0.25, 0.9811], ["K", "2e", 0.3888, 0.25, 0.3293], ["K", "2e", 0.4059, 0.25, 0.6326], ["K", "2e", 0.7586, 0.25, 0.221], ["Al", "2e", 0.8233, 0.25, 0.7209], ["P", "2e", 0.0707, 0.25, 0.7736], ["P", "2e", 0.6779, 0.25, 0.8744], ["P", "2e", 0.7126, 0.25, 0.5138]], "relaxed_in": "r²SCAN+rVV10", "starting_structure": "a guess, made by putting other elements into another crystal's structure, and relaxing or resizing it with learned potentials"}, "ground_state": {"method": "r²SCAN+rVV10", "program": "our DFT code", "energy_above_hull_meV_per_atom": 0, "magnetic_order": "none"}, "notes_on_the_results": {"notes": ["Part of Al 3p lies far down, among the s bands, which pull its lower mark down to −8.9 eV, and can pull its centre too, which comes out at −4.02 eV, so neither is given as a value.", "The highest energy at which K 3p holds most of the states is −14.37 eV, and the next band begins 4.65 eV above that.", "The rest of the states lies in shells that aren't named, such as most elements' outer s, or in no orbital, as between the atoms. At the conduction-band bottom it is so large that the named shells are a poor description. Most metals' empty p shells aren't projected on, so their neighbours' counts and shares take in part of that weight.", "The remaining notes are on the crystal's structure and ground state.", "At its size, the gap in r²SCAN+rVV10 is typically 20 to 40% too narrow, by our tests, and can be under half the real one."]}, "run_times": {"this_property": ["Our DFT code, r²SCAN+rVV10 single point with density of states (20 atoms, 45 k-points, 360-point k-mesh for the density of states): 35 s on 16 vCPUs (AMD EPYC)."]}}